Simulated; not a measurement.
{"formula": "La2RhPt9", "space_group": "Cmmm", "property": "plasma frequency and Fermi velocity", "method": {"name": "r²SCAN", "program": "The DFT code and BoltzTraP2 26.3.1", "known_error": "In our tests on 28 metals, its plasma frequencies missed the measured ones by 13% in the median and were mostly too high, most of all in the magnets Fe and FeSn, at 1.7 and 2.6 times the measured."}, "notes": ["BoltzTraP2 interpolated the bands from 1056 irreducible k-points. The sums over the Fermi surface are at 300 K, without spin–orbit coupling. The plasma frequency is Drude's, unscreened. All electrons are taken to have one mean free path λ, which isn't calculated. Correlations that make electrons heavier are left out."], "values": {"plasma_frequency_eV": 4.41, "rms_fermi_velocity_1e5_m_per_s": 4.42, "resistivity_times_mean_free_path_1e-16_ohm_m2": 11.9, "lowest_plasma_frequency_eV": 3.83, "highest_plasma_frequency_eV": 5.3, "resistivity_times_mean_free_path_along_best_axis_1e-16_ohm_m2": 8.09, "resistivity_times_mean_free_path_along_worst_axis_1e-16_ohm_m2": 16.1}, "structure": {"cell": {"a": 5.423, "b": 9.35, "c": 8.77}, "sites": [["La", "4k", 0, 0, 0.2473], ["Rh", "2b", 0.5, 0, 0], ["Pt", "2c", 0.5, 0, 0.5], ["Pt", "4e", 0.25, 0.25, 0], ["Pt", "4f", 0.25, 0.25, 0.5], ["Pt", "8n", 0, 0.3353, 0.2485]], "relaxed_in": "r²SCAN", "starting_structure": "a guess, made by putting other elements into another crystal's structure, and relaxing or resizing it with learned potentials"}, "ground_state": {"method": "r²SCAN", "program": "dft", "energy_above_hull_meV_per_atom": 0, "magnetic_order": "none"}, "notes_on_the_results": {"notes": ["The plasma frequency is 5.30 eV along c, 3.96 along b and 3.83 along a, with a root mean square of 4.41. On their own k-mesh, these sums have 0.71 states per eV and atom at the Fermi level.", "The resistivity times λ is 8.09 × 10⁻¹⁶ Ω m² along c, 15.0 along b and 16.1 along a, with a harmonic mean of 11.9."]}, "run_times": {"this_property": ["r²SCAN single point with band energies, 8 runs (12 atoms, 216 k-points): from 10 s (bands at 78 k-points) to 31 s (bands at 320 k-points) on 16 vCPUs, summing to 3.2 min.", "BoltzTraP2, band interpolation and Boltzmann transport, 4 runs (12 atoms, 9 bands): from 5 s (78 irreducible k-points) to 10 s (1,056 irreducible k-points) on 4 vCPUs (AMD EPYC), summing to 27 s.", "Together these used 53 vCPU-minutes."]}}